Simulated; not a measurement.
{"formula": "Ba4RhSbO8", "space_group": "Cmmm", "property": "Bader charges", "method": {"name": "r²SCAN, with Bader's analysis of the density", "program": "our DFT code", "known_error": "In our tests on over 100 crystals, our DFT code's and VASP's mean charges of an element differed by 0.01 e in the median, and by about 0.3 e at most, in perchlorates, where our DFT code's match a calculation with all the electrons."}, "notes": ["Sites are numbered by element in the order of the structure's list, and are given only where an element's atoms differ by 0.05 e or more.", "A Bader charge is not an oxidation state: in a salt it's usually smaller, and in an alloy it also counts how the atoms share the space.", "Our own script averages the atoms' charges, and gives any maximum of the density on a bond between two like atoms of a non-metal or metalloid to those atoms.", "The values leave out spin–orbit coupling."], "caution": "The crystal's structure or ground state is in some doubt; see the notes after the results.", "values": {"mean_charges_e": {"Ba": 1.55, "Rh": 1.35, "Sb": 3.02, "O": -1.32}, "charges_of_unlike_sites_e": {"O1": -1.3, "O2": -1.37, "O3": -1.3}, "mean_basin_volumes_Å3": {"Ba": 23.2, "Rh": 11.9, "Sb": 8.6, "O": 13.5}}, "structure": {"cell": {"a": 5.76, "b": 13.321, "c": 5.76}, "sites": [["Ba", "4i", 0, 0.3535, 0], ["Ba", "4j", 0, 0.144, 0.5], ["Rh", "2a", 0, 0, 0], ["Sb", "2c", 0.5, 0, 0.5], ["O", "4i", 0, 0.158, 0], ["O", "4j", 0, 0.3509, 0.5], ["O", "8o", 0.2535, 0, 0.2576]], "relaxed_in": "r²SCAN", "starting_structure": "a guess, made by putting other elements into another crystal's structure, and relaxing or resizing it with learned potentials"}, "ground_state": {"method": "r²SCAN", "program": "our DFT code", "energy_above_hull_meV_per_atom": 0, "magnetic_order": "none"}, "notes_on_the_results": {"notes": ["The remaining notes are on the crystal's structure and ground state.", "In our tests on compounds of Rh, Ir, Pd, Pt or Au with oxygen or a halogen, so narrow a gap in r²SCAN was typically 45 to 65% narrower than HSE06's, which may itself be too wide."]}, "run_times": {"this_property": ["Our DFT code, r²SCAN single point with Bader charges (14 atoms, 200 k-points): 24 s on 4 vCPUs (AMD EPYC)."]}}